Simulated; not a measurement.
{"title": "Diffusion of Cu through V₂AlC, as an interstitial", "series": ["Cu in conducting carbides, between the sites", "Guests in V₂AlC, between the sites"], "method": "Plane-wave PAW DFT in our DFT code, in a neutral periodic cell of the ideal crystal, of fixed size, at 0 K, with no zero-point energy or spin–orbit coupling. The learned potential PET-OMat-S 1.0 proposed starting structures, and gives none of the values. r²SCAN relaxed them with quicker settings: a 2×2×2 k-mesh, a smearing of 0.2 eV, coarser grids, larger cores for a host's late metals, and plane waves that fade out around 390 eV. r²SCAN's energies are single points at those structures, on a 6×6×5 mesh (interpolated from a coarser one) with that cutoff at 450 eV and a search for lower electronic and magnetic states, and are extrapolated from a smearing of 0.1 eV to none. PBEsol, RPBE and optB86b-vdW gave single points on the coarse mesh, with spin only where r²SCAN has moments and with those structures stretched to each one's own lattice, and take r²SCAN's correction for the mesh. HSE06 did likewise at r²SCAN's lattice, for r²SCAN's lowest form and highest saddle alone, though a hybrid on so coarse a mesh is unreliable in a conductor.", "search": "The potential found 12 forms and tried 39 paths between them. r²SCAN then made 14 relaxations, screened the saddles that could matter by single points, and made 10 climbing-image elastic bands, from bent starts. No saddle's vibrations were calculated. The search lets the guest push out a host atom that stays near, but adds no other defect to the ideal crystal. This is diffusion through the perfect lattice, while in a real film grain boundaries are often much faster.", "definitions": "The migration barrier is the highest saddle of the lowest path found on which the guest can travel without end, over the defect's lowest form. The highest saddle over the guest's own element is the solution energy plus the barrier. The guest comes from face-centred cubic Cu. The host's formation energy takes its carbon from diamond. A relaxation volume is by how much the defect would swell the crystal at a fixed shape (which the bulk modulus also assumes), and directions are on the conventional cell's three axes.", "known_errors": "Interstitials' barriers in compounds haven't been checked against measurements. In tests, a final mesh 1.6 times as dense moved 9 barriers by 0.01 eV on average (0.4% of their size, and 0.03 eV at most), and 21 vacancies' formation energies by 0.03 eV on average (1.4% of their size, and 0.13 eV at most). Cells of twice the size moved 14 barriers by 0.09 eV on average (3.0% of their size, and 0.39 eV at most), and 12 vacancies' formation energies by 0.07 eV on average (2.3% of their size, and 0.29 eV at most). VASP in our DFT code's place moved 7 barriers by 0.01 eV on average (0.3% of their size, and 0.02 eV at most), and 4 vacancies' formation energies by 0.01 eV on average (0.3% of their size, and 0.02 eV at most). The search can miss a lower path or form. Of 53 routes that a test searched again, twice as hard and with other potentials, 4 ended with a saddle or a resting form over 0.1 eV lower, and 2 with one that much higher, by up to 23% of the barrier. ", "host": {"name": "V₂AlC", "structure": "layered MAX phase", "space_group": "P6_3/mmc (194)", "r²SCAN lattice constants, Å": [2.886, 2.886, 13.119], "r²SCAN bulk modulus, GPa": 185, "supercell": "128 sites, at least 11.54 Å from their images", "formation energy, eV per atom": {"r²SCAN": -0.62, "PBEsol": -0.58, "RPBE": -0.56, "optB86b-vdW": -0.57}}, "values": {"migration barrier, eV": {"r²SCAN": 0.75, "PBEsol": 0.72, "RPBE": 0.63, "optB86b-vdW": 0.68, "HSE06": 0.73}, "solution energy, eV": {"r²SCAN": 2.09, "PBEsol": 2.08, "RPBE": 2.06, "optB86b-vdW": 2.01}, "highest saddle over the guest's own element, eV": {"r²SCAN": 2.84, "PBEsol": 2.81, "RPBE": 2.69, "optB86b-vdW": 2.69}, "directions": "That barrier is for travel within the (0 0 1) plane or any equivalent.", "migration barrier in all three dimensions (an upper bound), eV": {"r²SCAN": 7.07, "PBEsol": 7.15, "RPBE": 6.82, "optB86b-vdW": 7.03}, "agreement": "r²SCAN, PBEsol, RPBE and optB86b-vdW put the migration barrier from 0.63 to 0.75 eV, a spread of 16% of r²SCAN's value."}, "rates": {"about": "Each is log₁₀ of a rate in s⁻¹, as ν exp(−E/kT) with that functional's energy. ν is 2.6 THz, the frequency in a sine-shaped well of the limiting hop's r²SCAN height, length and mass. That leaves out the entropy and the number of equivalent hops, which can add two or more decades, and an error of 0.1 eV is 0.75 decades at 400 °C.", "one interstitial's passages over the highest saddle": {"100 °C": {"r²SCAN": 2.3, "PBEsol": 2.7, "RPBE": 3.9, "optB86b-vdW": 3.2}, "400 °C": {"r²SCAN": 6.8, "PBEsol": 7.0, "RPBE": 7.7, "optB86b-vdW": 7.3}, "800 °C": {"r²SCAN": 8.9, "PBEsol": 9.0, "RPBE": 9.4, "optB86b-vdW": 9.2}}}, "the lowest form, in r²SCAN": {"form": "The guest lies off the sites, 1.67 Å from the nearest.", "guest's nearest atoms' distances, Å": {"Al": [2.14, 2.14, 2.14], "V": [2.69, 2.69, 2.69, 2.69, 2.69, 2.69]}, "guest's moment, μB": 0.0, "relaxation volume, Å³": 11.4, "atoms around the guest (x y z from it, Å)": "Al -1.85 1.07 0.00; Al 0.00 -2.14 0.00; Al 1.85 1.07 0.00; V 0.00 1.66 2.12; V 1.43 -0.83 2.12; V -1.43 -0.83 2.12; V 0.00 1.66 -2.12; V 1.43 -0.83 -2.12; V -1.43 -0.83 -2.13; C 0.00 0.00 3.26; C 0.00 0.00 -3.27; Al -2.91 -1.68 0.00; Al 0.00 3.36 0.00; Al 2.91 -1.68 0.00"}, "the highest saddle, in r²SCAN": {"on a hop in which": "the guest moves 2.89 Å", "guest's nearest atoms' distances, Å": {"Al": [2.12, 2.35, 2.35], "V": [2.42, 2.42]}, "guest's moment, μB": 0.0, "relaxation volume, Å³": 12.8, "atoms around the guest (x y z from it, Å)": "Al 1.84 1.06 0.00; Al -2.32 0.37 0.00; Al -0.85 -2.20 0.00; V -0.85 -0.49 2.21; V -0.85 -0.49 -2.21; Al -0.80 2.82 0.00; Al 2.05 -2.10 0.00; V 0.65 2.04 2.14; V 2.09 -0.46 2.14; V 0.65 2.04 -2.14; V 2.09 -0.46 -2.14"}, "path": {"about": "Energies here are r²SCAN's with the quicker settings, over form A, which is the lowest with the final ones. These hops can be repeated without end, and each round advances the guest by 2.89 Å along [0 1 0] on average.", "forms": {"A": {"energy, eV": 0.0, "form": "The guest lies off the sites, 1.67 Å from the nearest."}}, "hops": [{"from": "A", "to": "A", "in which": "the guest moves 2.89 Å", "top, eV": 0.77}]}, "run_times": ["r²SCAN relaxation of the perfect supercell, in our DFT code (128 atoms): 65 s on 16 vCPUs (AMD EPYC).", "r²SCAN single points at the full cutoff, on the fine mesh with a search for lower electronic states, and on the coarse mesh, in our DFT code, 3 runs (128 to 129 atoms): 1,076 to 2,021 s each on 16 vCPUs (AMD EPYC).", "single points in PBEsol, RPBE, optB86b-vdW, in our DFT code, 2 runs (128 to 129 atoms): 137 to 2,056 s each on 8 vCPUs (AMD EPYC).", "relaxations of a reference crystal or molecule in each functional, in our DFT code, 10 runs (1 to 8 atoms): 5 to 43 s each on 8 vCPUs (AMD EPYC).", "a search for forms and paths with the learned potential PET-OMat-S 1.0, which only proposes structures (129 atoms): 1,170 s on 8 vCPUs (AMD EPYC).", "a stretch of the search for the lowest path, which is many r²SCAN relaxations and elastic bands, in our DFT code, 4 runs (129 atoms): 1,971 to 4,978 s each on 16 vCPUs (AMD EPYC).", "r²SCAN single points at the full cutoff, on the fine mesh with a search for lower electronic states, and on the coarse mesh, in our DFT code (129 atoms): 1,539 s on 32 vCPUs (Intel Xeon).", "single points in HSE06, in our DFT code (129 atoms): 53 s on one H200."]}